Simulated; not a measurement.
{"material": "R3m Sb₂TeSe₂(0001) on Pnma SnSe(100)", "family": "junctions of semiconductors and insulators", "design": {"substrate": "SnSe", "film": "Sb2TeSe2", "fit": 1}, "method": "One abrupt interface between two stoichiometric slabs in vacuum, at 0 K, with the film strained to the substrate. Indices are on the axes of each space group's standard setting. Each crystal was relaxed beforehand in r²SCAN+rVV10 in VASP. The learned potential PET-MAD ranked its faces and endings, and with D3 chose the arrangement, and but for magnetic metals and some other magnets set the film's thinning and inner displacements and each slab's far face, which DFT holds as they are. r²SCAN+rVV10 in our DFT code (PAW, 480 eV, dipole correction) relaxed up to 6 Å on each side of the interface, and the same atoms of each slab alone, for up to three pairs of endings. The values are those of the pair with the highest work of separation less the cost of its two cuts, which is the potential's less what the bare slabs gain in DFT. Band edges are those of the unstrained bulk crystals in HSE06, plus any spin–orbit shift, lined up by the atoms' potentials in each slab's middle, and followed to the interface along any field there. The spin–orbit shifts of Sb₂TeSe₂ are HSE06's own, on that build. They're how far the whole zone's edges move, against the mean potential, when the coupling is turned on. The spin–orbit shifts of SnSe are from r²SCAN in VASP. A bare slab's levels follow its field only until a band edge reaches the Fermi level, but the dipole follows it all the way, as the joined cell's levels do.", "check_against_measurements": {"summary": "The valence offsets were compared with published measurements on 103 pairs, whatever face was measured, and the conduction offsets on 40, many of them derived from measured gaps. They were 0.91 and 0.93 eV off (root mean square). Half of the valence offsets were within 0.38 eV, but 19 missed by over 1 eV, and the worst by 3.9 eV. Sorted afterwards, those with a face that is said to be made neutral by a partly filled plane, or with a warning of a field, did no better than predicting no change, and those with a gap of over 6 eV were about 1.2 eV off. The work and the dipole are unchecked. About a fifth of the library was added after this comparison: most of its magnets, ordered alloys and semimetals, every crystal of over 24 atoms, and those with Pr, Nd or a noble gas.", "properties": {"valence offset": {"bar": "missed, with a mean error in a change of 0.92 eV, against a bar of 0.35 and 1.76 for predicting no change", "least_change_taken_as_resolved": "0.95 eV"}, "conduction offset": {"bar": "missed, with a mean error in a change of 0.70 eV, against a bar of 0.35 and 1.42 for predicting no change", "least_change_taken_as_resolved": "0.95 eV"}}}, "known_limit": "Our DFT code often warns that a k-mesh, which is shifted off Γ, lacks the crystal's symmetry. For 107 bulk crystals with that warning, the HSE06 gaps were within 0.1 eV of VASP's. Its effect on the slabs is untested.", "warnings": ["Nothing tests how far the two crystals would react in time, or whether this interface could be grown. Other faces, endings or oxygen contents can give very different values."], "caution": "Some of these results are doubtful; see the notes after them.", "substrate": {"formula": "SnSe", "space_group": "Pnma", "lattice_lengths_A": [11.486, 4.112, 4.608], "face": "(100)", "cells_in_the_ending": 1, "outer_planes_before_relaxing": "Sn, Se at 0.3 Å, Se at 2.7 Å", "on_the_relaxed_bare_face": "each element's outermost atom lies at a depth of 0.0 Å for Sn and 0.3 Å for Se", "hse06_gap_eV": 0.98, "r2scan_rvv10_gap_without_spin_orbit_coupling_eV": 0.84, "spin_orbit_coupling_included": true, "bare_ionisation_energy_eV": 4.72, "bare_electron_affinity_eV": 3.74}, "film": {"formula": "Sb2TeSe2", "space_group": "R3m", "lattice_lengths_A": [4.113, 4.113, 29.757], "face": "(0001)", "cells_in_the_ending": 1, "outer_planes_before_relaxing": "Te, Sb at 1.8 Å", "on_the_relaxed_bare_face": "each element's outermost atom lies at a depth of 0.0 Å for Te, 1.8 Å for Sb and 3.7 Å for Se", "note": "The lattice lengths are the unstrained crystal's, and the bare levels the strained film's.", "hse06_gap_eV": 0.33, "r2scan_rvv10_gap_without_spin_orbit_coupling_eV": 0.57, "spin_orbit_coupling_included": true, "bare_ionisation_energy_eV": null, "bare_electron_affinity_eV": null}, "fit": "4 cells of Sb₂TeSe₂(0001) on 3 of SnSe(100), with [1-210] along [010], in 56.8 Å² and 108 atoms; the film is strained by +0.0% and −3.0% in the plane and +2.0% along its normal", "values": {"valence_offset_eV": -0.23, "conduction_offset_eV": -0.87, "work_of_separation_J_per_m2": 0.34, "shortest_distance_across_A": 3.49, "interface_dipole_eV": -0.04, "alignment": "staggered (type II), with the lower conduction edge in Sb₂TeSe₂ and the higher valence edge in SnSe"}, "standard_errors": {"valence_offset_eV": 0.12, "conduction_offset_eV": 0.12, "interface_dipole_eV": 0.12}, "definitions": {"valence_offset_eV": "The film's valence edge less the substrate's.", "conduction_offset_eV": "The film's conduction edge less the substrate's.", "work_of_separation_J_per_m2": "The energy to part the interface into two relaxed slabs, with the film still strained.", "shortest_distance_across_A": "The shortest distance between an atom of the substrate and one of the film.", "interface_dipole_eV": "How far joining raises the film's levels against the substrate's, from where a common vacuum level puts them.", "standard_errors": "Rough allowances for tied endings, a field in a slab, charge in r²SCAN's bands or a semimetal's gap on the k-mesh. They aren't statistical, and leave out the method's own error."}, "search": ["the learned potential PET-MAD, with D3's dispersion, relaxed 32 placings, and has a work of separation of 0.31 J/m² for this one", "SnSe ends, before relaxing and in one cell of its face, in Sn, Se at 0.3 Å, Se at 2.7 Å", "Sb₂TeSe₂ ends, before relaxing and in one cell of its face, in Te, Sb at 1.8 Å"], "other_endings": [], "bonding": "shortest distance across 3.49 Å (Te–Sn, the film's atom first); contacts within 1.17 times their covalent radii and 0.7 Å of both atoms' shortest: none", "structure": {"cell_A": [[4.112, 0.0, 0.0], [0.0, 13.824, 0.0], [0.0, 0.0, 64.0]], "symbols": "Sn Se Se Sn Sn Se Se Sn Sn Se Se Sn Sn Se Se Sn Sn Se Se Sn Sn Se Se Sn Sn Se Se Sn Sn Se Se Sn Sn Se Se Sn Sn Se Se Sn Sn Se Se Sn Sn Se Se Sn Se Sb Se Sb Te Se Sb Se Sb Te Se Sb Se Sb Te Se Sb Se Sb Te Se Sb Se Sb Te Se Sb Se Sb Te Se Sb Se Sb Te Se Sb Se Sb Te Se Sb Se Sb Te Se Sb Se Sb Te Se Sb Se Sb Te Se Sb Se Sb Te", "substrate_atoms": 48, "positions_from_the_learned_potential_A": [[3.07, 4.13, 6.51], [1.01, 2.27, 6.82], [3.07, 4.58, 9.21], [1.01, 1.81, 9.52], [3.08, 2.87, 12.28], [1.03, 0.09, 12.61], [3.08, 2.39, 15.0], [1.03, 0.56, 15.34], [3.08, 4.04, 18.02], [1.03, 2.22, 18.35], [3.08, 4.52, 20.74], [1.03, 1.74, 21.08], [3.09, 2.82, 23.76], [1.03, 0.04, 24.16], [3.09, 2.43, 26.5], [1.04, 0.57, 26.85], [3.07, 8.73, 6.51], [1.01, 6.88, 6.82], [3.07, 9.18, 9.21], [1.01, 6.42, 9.52], [3.08, 7.48, 12.28], [1.03, 4.7, 12.61], [3.08, 7.0, 15.0], [1.03, 5.17, 15.34], [3.08, 8.65, 18.02], [1.03, 6.82, 18.35], [3.08, 9.13, 20.74], [1.03, 6.35, 21.08], [3.09, 7.43, 23.88], [1.04, 4.66, 24.0], [3.09, 6.9, 26.58], [1.04, 5.02, 26.72], [3.07, 13.34, 6.51], [1.01, 11.49, 6.82], [3.07, 13.79, 9.21], [1.01, 11.03, 9.52], [3.08, 12.08, 12.28], [1.03, 9.3, 12.61], [3.08, 11.61, 15.0], [1.03, 9.78, 15.34], [3.08, 13.26, 18.02], [1.03, 11.43, 18.35], [3.08, 13.74, 20.74], [1.03, 10.96, 21.08], [3.09, 12.01, 23.9], [1.04, 9.27, 24.19], [3.09, 11.59, 26.63], [1.04, 9.73, 26.91], [1.04, 9.84, 57.49], [3.09, 10.99, 55.96], [3.1, 8.64, 54.1], [1.04, 9.76, 52.22], [1.04, 7.44, 50.42], [3.09, 8.65, 47.37], [1.03, 9.8, 45.83], [1.04, 7.47, 43.99], [3.09, 8.61, 42.11], [1.04, 9.74, 40.31], [1.03, 7.5, 37.25], [3.09, 8.64, 35.72], [1.04, 9.76, 33.87], [1.04, 7.45, 31.98], [3.09, 8.56, 30.18], [3.09, 13.3, 57.49], [1.04, 0.62, 55.96], [1.04, 12.1, 54.1], [3.09, 13.22, 52.22], [3.09, 10.89, 50.42], [1.03, 12.11, 47.37], [3.09, 13.25, 45.83], [3.09, 10.93, 43.99], [1.04, 12.07, 42.11], [3.09, 13.2, 40.31], [3.09, 10.95, 37.25], [1.03, 12.1, 35.72], [3.09, 13.21, 33.88], [3.09, 10.88, 31.95], [1.03, 12.01, 30.17], [1.04, 2.93, 57.49], [3.09, 4.07, 55.96], [3.1, 1.73, 54.1], [1.04, 2.85, 52.22], [1.04, 0.53, 50.42], [3.09, 1.74, 47.37], [1.03, 2.88, 45.83], [1.04, 0.56, 43.99], [3.09, 1.7, 42.11], [1.04, 2.83, 40.31], [1.03, 0.59, 37.25], [3.09, 1.73, 35.72], [1.04, 2.84, 33.87], [1.04, 0.5, 31.98], [3.09, 1.64, 30.21], [3.09, 6.39, 57.49], [1.04, 7.53, 55.96], [1.04, 5.19, 54.1], [3.09, 6.31, 52.22], [3.09, 3.98, 50.42], [1.03, 5.19, 47.37], [3.09, 6.34, 45.83], [3.09, 4.01, 43.99], [1.04, 5.16, 42.11], [3.09, 6.29, 40.31], [3.09, 4.04, 37.25], [1.03, 5.19, 35.72], [3.09, 6.3, 33.88], [3.09, 3.97, 31.99], [1.03, 5.11, 30.22]], "relaxed_positions_A": [[3.07, 4.13, 6.51], [1.01, 2.27, 6.82], [3.07, 4.58, 9.21], [1.01, 1.81, 9.52], [3.08, 2.87, 12.28], [1.03, 0.09, 12.61], [3.08, 2.39, 15.0], [1.03, 0.56, 15.34], [3.08, 4.04, 18.02], [1.03, 2.22, 18.35], [3.08, 4.52, 20.74], [1.03, 1.74, 21.08], [3.09, 2.8, 23.75], [1.03, 0.03, 24.17], [3.09, 2.4, 26.48], [1.04, 0.55, 26.84], [3.07, 8.73, 6.51], [1.01, 6.88, 6.82], [3.07, 9.18, 9.21], [1.01, 6.42, 9.52], [3.08, 7.48, 12.28], [1.03, 4.7, 12.61], [3.08, 7.0, 15.0], [1.03, 5.17, 15.34], [3.08, 8.65, 18.02], [1.03, 6.82, 18.35], [3.08, 9.13, 20.74], [1.03, 6.35, 21.08], [3.09, 7.43, 23.88], [1.03, 4.66, 24.01], [3.09, 6.93, 26.57], [1.04, 5.04, 26.72], [3.07, 13.34, 6.51], [1.01, 11.49, 6.82], [3.07, 13.79, 9.21], [1.01, 11.03, 9.52], [3.08, 12.08, 12.28], [1.03, 9.3, 12.61], [3.08, 11.61, 15.0], [1.03, 9.78, 15.34], [3.08, 13.26, 18.02], [1.03, 11.43, 18.35], [3.08, 13.74, 20.74], [1.03, 10.96, 21.08], [3.09, 12.0, 23.89], [1.03, 9.27, 24.2], [3.09, 11.58, 26.62], [1.03, 9.72, 26.91], [1.04, 9.85, 57.47], [3.09, 11.0, 55.94], [3.1, 8.65, 54.08], [1.04, 9.77, 52.2], [1.04, 7.45, 50.41], [3.09, 8.66, 47.35], [1.04, 9.8, 45.81], [1.04, 7.48, 43.97], [3.1, 8.62, 42.09], [1.04, 9.75, 40.29], [1.03, 7.51, 37.24], [3.09, 8.65, 35.7], [1.03, 9.77, 33.84], [1.04, 7.45, 31.98], [3.09, 8.55, 30.16], [3.09, 13.31, 57.47], [1.04, 0.63, 55.94], [1.04, 12.11, 54.08], [3.1, 13.23, 52.2], [3.09, 10.9, 50.41], [1.03, 12.12, 47.35], [3.09, 13.26, 45.81], [3.09, 10.93, 43.97], [1.04, 12.08, 42.09], [3.09, 13.21, 40.29], [3.09, 10.96, 37.24], [1.04, 12.11, 35.7], [3.09, 13.22, 33.85], [3.09, 10.88, 31.94], [1.03, 12.01, 30.14], [1.04, 2.94, 57.47], [3.09, 4.08, 55.94], [3.1, 1.74, 54.08], [1.04, 2.86, 52.2], [1.04, 0.54, 50.41], [3.09, 1.75, 47.35], [1.04, 2.89, 45.81], [1.04, 0.57, 43.97], [3.1, 1.71, 42.09], [1.04, 2.84, 40.29], [1.03, 0.59, 37.24], [3.09, 1.74, 35.7], [1.03, 2.84, 33.84], [1.03, 0.5, 31.98], [3.09, 1.64, 30.18], [3.09, 6.4, 57.47], [1.04, 7.54, 55.94], [1.04, 5.2, 54.08], [3.1, 6.32, 52.2], [3.09, 3.99, 50.41], [1.03, 5.2, 47.35], [3.09, 6.35, 45.81], [3.09, 4.02, 43.97], [1.04, 5.16, 42.09], [3.09, 6.3, 40.29], [3.09, 4.05, 37.24], [1.04, 5.2, 35.7], [3.09, 6.3, 33.84], [3.09, 3.97, 32.01], [1.03, 5.11, 30.2]], "largest_force_eV_per_A": 0.035}, "notes_on_the_results": {"warnings": ["The slab of Sb₂TeSe₂ carries a field, by which its levels are put 0.78 eV lower at the interface than in its middle. The values are less sure for that.", "In the slab of Sb₂TeSe₂, the elements' potentials have shifted from the bulk's by amounts that differ by 0.34 eV, and their mean places its edges.", "Spin–orbit coupling may close or invert Sb₂TeSe₂'s gap, so its edges may be out by a few tenths of an eV.", "The comparison with measurements had no search of the whole zone, and took every spin–orbit shift from r²SCAN, so it doesn't test how the edges of Sb₂TeSe₂ are found here."], "why_null": "Values of bare_ionisation_energy_eV and bare_electron_affinity_eV that aren't known to be sound are left out."}, "run_times": ["structure search with the learned potential PET-MAD and D3 (108 atoms): 198 s on 16 vCPUs (AMD EPYC).", "r²SCAN+rVV10 potentials and edges of a bulk crystal in our DFT code, 2 runs (5 to 8 atoms): 6 to 18 s each on 16 vCPUs (AMD EPYC).", "HSE06 band edges of a bulk crystal in our DFT code, 2 runs (5 to 8 atoms): 15 to 21 s each on 16 vCPUs (AMD EPYC, Intel Xeon).", "r²SCAN+rVV10 relaxation of a slab in our DFT code, 3 runs (48 to 108 atoms): 80 to 434 s each on 16 vCPUs (Intel Xeon).", "r²SCAN+rVV10 single point of a slab in our DFT code, 3 runs (48 to 108 atoms): 31 to 232 s each on 16 vCPUs (AMD EPYC, Intel Xeon).", "HSE06 band edges of SnSe, at listed points and over the zone, in our DFT code (8 atoms): 16 s on 16 vCPUs (AMD EPYC).", "HSE06 band edges of Sb₂TeSe₂, at listed points and over the zone, in our DFT code (5 atoms): 22 s on 16 vCPUs (Intel Xeon).", "HSE06 band edges of Sb₂TeSe₂ over the zone, without and with spin–orbit coupling, each started from r²SCAN, in our DFT code (5 atoms): 251 s on 16 vCPUs (Intel Xeon)."]}